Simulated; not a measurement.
{"reaction": "IrCl2F4 + HCl → IrCl3F3 + HF", "what": "Protolysis in the gas: the Cl of HCl takes the place of F on Ir, and that leaves with its H.", "about": "One reaction of two uncharged molecules in the gas. The first is a precursor for atomic layer or chemical vapour deposition, a fragment of one or the product of its earlier exchanges, and the other a co-reactant, etchant, by-product or radical that it may meet. Such reactions run where doses overlap, and are only analogues of those on a surface. The reaction was listed by rule, so the same pair may react faster in another way, and its molecules may never have been made. Each is taken as a monomer, though some, such as BH3 and many of Al's, dimerise. Formulas show which atoms are joined, and no multiple bonds.", "method": {"program": "PySCF 2.15.1, in Gaussian basis sets with density fitting. Elements beyond Kr have scalar-relativistic core potentials, and lighter ones no relativity.", "search": "The learned potential OrbMol-v2 searched each molecule's shapes, conformers and spins. It sought the path from random guesses with the bonds half made, and by drawing the free molecules together, and followed each saddle down on both sides. Isomers of one complex are taken to interconvert freely.", "structures": "The lowest few forms of each molecule and the lowest path's saddles were relaxed in ωB97X-D3(BJ), in def2-TZVP with def2-SVP on C and H. So were that path's intermediates, and the reactants' complex and the deepest one where the potential binds them by over 34 kJ/mol, in one whole spin. That functional also gave the harmonic vibrations (by finite differences), the dipoles, the Mayer bond orders and the Hirshfeld charges, whose free atoms are spherical, spin-restricted Hartree–Fock ones.", "energies": "Single points on those structures in def2-TZVPD, with no counterpoise correction. ωB97M-V is the main method, and each molecule has the spin that is lowest in it. Open shells are unrestricted, and so is a singlet saddle, pair's complex or molecule with a partly filled d shell, where ωB97X-D3(BJ) finds that lower. Those states were tested for stability only in that functional, from which the others start. The d⁰ molecules of Cr, Ru and Os were tested too, unless a doubt says otherwise, but are taken as open shells only where all four functionals prefer that by 8 kJ/mol or more, since exact exchange favours it. Other singlet molecules are restricted and untested. r²SCAN has no exact exchange, and usually puts barriers too low. Spin–orbit coupling is left out, but for the levels of free O, OH and halogen atoms, which are from separate first-order PBE0 runs in our DFT code.", "CCSD(T)": "On restricted Hartree–Fock orbitals with a frozen core, in def2-TZVPP, plus MP2's change on going to def2-QZVPP. It isn't extrapolated to a complete basis. Transition metals' outer s and p shells, and the d shells of Ga to Br and In to I, are correlated in these valence bases with no counterpoise correction, which overbinds their saddles and complexes (by up to 26 kJ/mol, or 39%, in a few tests in MP2).", "thermal_terms": "Ideal gases at 1 bar, of rigid rotors with unscaled harmonic vibrations, each in one conformer. The entropy of modes under about 100 cm⁻¹ is damped by Grimme's formula. All the methods share these terms.", "rates": "Transition-state theory from the free reactants over each saddle, with Eckart's tunnelling. That is in series with their meeting, as hard spheres 5 Å across, and with the products' parting, by detailed balance with such a meeting (or for a single product, with its falling apart at kT/h). They're forward rates, in the limit of high pressure, with any complex in a steady state. An error of 10 kJ/mol changes one eightfold at 300 °C. The shared entropies' error can be tenfold too, and isn't in the spread."}, "known_errors": ["Against measurements on small molecules, ωB97M-V missed three of our five marks. Its reaction enthalpies are off by 7 kJ/mol on average (8%) in 27 cases with no transition metal, which passed, and by 20 (24%) in 14 with one, which missed. Its 16 rates of abstraction are off threefold on average, which passed. Its 12 other rates are off twentyfold, and their changes between like cases by 106%, which missed. The worst are its only two of transition metals: Ti(NMe2)4 with NH3 is ten million times too slow, for no known reason, and Fe(CO)4 with H2, which changes spin, 20,000 times too fast. Its 20 activation energies are off by 7 kJ/mol (42%), which missed. In that order CCSD(T), which lacks that Ti case, is off by 6%, 16%, elevenfold, eightfold and 21%. Four more cases have no calculated rate. Nearly all the rates are of silanes and germanes, and none is of Mo, W, Ru, Rh or Ir, nor of an exchange between centres, a silylation, an addition to an oxo or a transfer of O.", "In 47 random cases with a rate, most of them small, a separate search from other random starts gave one over ten times higher in 1 (2%), by 300,000 times, and over ten times lower in 2.", "DFT refines only the potential's lowest saddle for a stage, unless that fails. "], "molecules": {"IrCl2F4": {"spin": "quartet", "reacting_bonds": ["Ir–F 1.85 Å, order 0.91"], "charges_e": ["Ir +0.71"], "dipole_D": 2.54, "symmetry_number": 2}, "HCl": {"spin": "singlet", "reacting_bonds": ["H–Cl 1.28 Å, order 0.99"], "dipole_D": 1.26, "symmetry_number": 1}, "IrCl3F3": {"spin": "quartet", "other_spins_over_it_kJ_mol": {"doublet, as one determinant that mixes spins (⟨S²⟩ is 1.76 in ωB97M-V), so the pure spin's gap can be far from this": {"ωB97M-V": 20.1, "PW6B95-D3(BJ)": 37.8, "PBE0-D3(BJ)": 47.5, "r²SCAN-D4": 81.4}}, "reacting_bonds": ["Ir–Cl 2.21 Å, order 1.12"], "charges_e": ["Ir +0.63"], "dipole_D": 2.89, "symmetry_number": 3}, "HF": {"spin": "singlet", "reacting_bonds": ["H–F 0.93 Å, order 0.97"], "dipole_D": 1.9, "symmetry_number": 1}}, "reaction_enthalpy_at_298_K_kJ_mol": {"ωB97M-V": -29.4, "PW6B95-D3(BJ)": -39.1, "PBE0-D3(BJ)": -40.1, "r²SCAN-D4": -29.5, "CCSD(T)": -42.5, "range": "13.1 kJ/mol, 36% of their mean size", "signs": "agree"}, "of_which_zero_point_kJ_mol": 3.3, "reaction_entropy_at_298_K_J_mol_K": -3.9, "ωB97M-V_reaction_free_energy_at_1_bar_kJ_mol": {"100 °C": -27.9, "200 °C": -27.5, "300 °C": -27.0, "400 °C": -26.7}, "paths": [{"whole_spin": "quartet", "tries": 192, "path": "The lowest found. A lower one may exist.", "stages": [{"imaginary_mode_cm-1": "140i", "enthalpy_over_the_free_reactants_at_298_K_kJ_mol": {"ωB97M-V": 36.6, "PW6B95-D3(BJ)": 50.6, "PBE0-D3(BJ)": 61.3, "r²SCAN-D4": 98.3, "CCSD(T)": 58.6, "range": "61.7 kJ/mol, 101% of their mean size", "signs": "agree"}, "of_which_zero_point_kJ_mol": 7.2, "entropy_at_298_K_J_mol_K": -116.1, "parting": ["Ir–F 2.77 Å, order 0.11", "H–Cl 2.32 Å, order 0.05"], "forming": ["Ir–Cl 2.98 Å, order 0.21", "H–F 0.94 Å, order 0.93"], "other_bonds_between_the_two": ["Cl–Cl 2.54 Å, order 0.45"], "charge_on_the_first_reactants_atoms_e": -0.08, "spin_on_them": 2.37, "structure_Å": "Ir 0.00 0.00 0.00; Cl 1.60 -1.64 -0.13; Cl -1.34 -1.10 -1.31; F -0.62 -0.76 1.55; F 0.45 1.78 2.07; F -1.29 1.36 0.12; F 0.82 0.93 -1.35; Cl 2.77 0.27 1.07; H 1.29 1.49 2.37"}], "lowest_complexes_found": [{"what": "the products' complex", "enthalpy_over_the_free_reactants_at_298_K_kJ_mol": {"ωB97M-V": -33.9, "PW6B95-D3(BJ)": -25.1, "PBE0-D3(BJ)": -17.8, "r²SCAN-D4": 20.9, "range": "54.8 kJ/mol, 224% of their mean size", "signs": "differ"}, "entropy_at_298_K_J_mol_K": -116.5, "parting": ["Ir–F 3.52 Å, order 0.05", "H–Cl 3.14 Å, order 0.00"], "forming": ["Ir–Cl 2.37 Å, order 0.56", "H–F 0.94 Å, order 0.92"], "other_bonds_between_the_two": ["Cl–Cl 2.60 Å, order 0.47", "Cl–Cl 4.56 Å, order 0.13"], "charge_on_the_first_reactants_atoms_e": -0.25, "spin_on_them": 2.39}, {"what": "a partly reacted form", "enthalpy_over_the_free_reactants_at_298_K_kJ_mol": {"ωB97M-V": -34.4, "PW6B95-D3(BJ)": -15.9, "PBE0-D3(BJ)": -16.2, "r²SCAN-D4": 14.2, "range": "48.6 kJ/mol, 241% of their mean size", "signs": "differ"}, "entropy_at_298_K_J_mol_K": -131.3, "parting": ["Ir–F 2.12 Å, order 0.33", "H–Cl 1.74 Å, order 0.33"], "forming": ["Ir–Cl 3.70 Å, order 0.04", "H–F 1.02 Å, order 0.67"], "other_bonds_between_the_two": ["Cl–Cl 2.58 Å, order 0.45"], "charge_on_the_first_reactants_atoms_e": -0.08, "spin_on_them": 2.38}]}], "rates": {"°C": [100, 200, 300, 400], "log10_rate_constant_cm3_per_molecule_and_s": {"ωB97M-V": [-17.7, -16.5, -15.6, -15.1], "PW6B95-D3(BJ)": [-19.6, -18.0, -16.9, -16.1], "PBE0-D3(BJ)": [-21.1, -19.2, -17.9, -17.0], "r²SCAN-D4": [-26.3, -23.3, -21.3, -19.8], "CCSD(T)": [-20.7, -18.9, -17.6, -16.8], "range": [8.6, 6.8, 5.7, 4.7]}, "ωB97M-V_log10_chance_per_collision": [-8.3, -7.1, -6.3, -5.8], "ωB97M-V_limited_at_300_°C_by": "a saddle", "ωB97M-V_tunnelling_factor_at_the_highest_saddle": [1.0, 1.0, 1.0, 1.0]}, "doubts": ["An open 5d shell has strong spin–orbit coupling, which is left out, and can move these energies by tens of kJ/mol."], "run_times": ["search over shapes, conformers and spins, with the learned potential OrbMol-v2, 4 runs (2 to 7 atoms): 10 to 32 s each on 4 vCPUs (AMD EPYC).", "ωB97X-D3(BJ) relaxations and vibrations, and single points in four functionals, in PySCF, 2 runs (7 atoms): 5,598 to 13,148 s each on 16 vCPUs (AMD EPYC).", "search for forms with the ligands in other places, with the learned potential OrbMol-v2 (7 atoms): 13 s on 4 vCPUs (AMD EPYC).", "ωB97X-D3(BJ) relaxations and vibrations, and single points in four functionals, in PySCF, 2 runs (2 atoms): 8 to 10 s each on 4 vCPUs (AMD EPYC).", "search for a reaction's path, with the learned potential OrbMol-v2, 2 runs (9 atoms): 232 to 514 s each on 16 vCPUs (AMD EPYC).", "ωB97X-D3(BJ) saddle search and vibrations, and single points in four functionals, in PySCF, 2 runs (9 atoms): 2,862 to 13,318 s each on 8 vCPUs (AMD EPYC).", "ωB97X-D3(BJ) relaxation of a complex, its vibrations, and single points in four functionals, in PySCF, 2 runs (9 atoms): 1,942 to 3,110 s each on 8 vCPUs (AMD EPYC).", "CCSD(T) in a triple-zeta basis, and MP2 in that and a quadruple-zeta one, in PySCF (9 atoms): 22,143 s on 32 vCPUs (AMD EPYC).", "CCSD(T) in a triple-zeta basis, and MP2 in that and a quadruple-zeta one, in PySCF, 2 runs (7 atoms): 6,000 to 8,235 s each on 16 vCPUs (AMD EPYC).", "CCSD(T) in a triple-zeta basis, and MP2 in that and a quadruple-zeta one, in PySCF, 2 runs (2 atoms): 4 s each on 4 vCPUs (AMD EPYC)."]}